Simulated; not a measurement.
{"subject": "a clean grain boundary", "material": "TiN (rock salt)", "boundary": "Σ15 (5-12)[11-2] symmetric tilt boundary", "method": "Plane-wave PAW DFT in our DFT code, at 0 K, without vibrations or spin–orbit coupling. The cell is a periodic bicrystal of 124 atoms, with two equivalent boundaries about 13 Å apart. r²SCAN relaxed its atoms (to 0.01 eV/Å, from a shaken start in place of the program's test for saddles) and its third vector, with the other two held at r²SCAN's bulk lattice. The boundary's energy is the bicrystal's excess over the perfect crystal, on the same k-points in the plane. The work of separation is the energy to part one boundary into two faces in the same repeat, so it has no plastic work and no larger reconstruction. The faces are as the cut leaves them, and may keep part of the boundary. They may also be rough, or rebuild within that repeat as they relax. r²SCAN relaxed the faces on a coarser mesh, and their energy is on the bicrystal's. The values in PBEsol and RPBE are single points on r²SCAN's structures, scaled evenly to each method's own bulk volume. The bicrystal's mesh has 72 k-points, a Gaussian smearing of 0.15 eV is extrapolated to none, and the smooth cutoff's middle is 510 eV in r²SCAN, 480 eV in PBEsol and 480 eV in RPBE. The search for lower electronic states was on for these energies.", "search": "Potentials only proposed the structures. 538 trials, many with annealing, varied the grains' slide and the boundary's number of atoms, in repeats of up to 2 coincidence cells, at the crystal's own composition. Most ran on the learned potential NEP89, and the learned potential PET-MAD ranked the best. The first two searches, which were independent, ended on the same energy. r²SCAN relaxed 4 candidates, and this is the lowest that ended soundly, or the simplest within 0.003 J/m² plus 0.7% of it. The cut is the weakest that the potential found in 706 trials, in the boundary's own repeat and a larger one. It tried flat and wavy cuts, and others from annealing which side each atom goes to, on a fitted count of broken bonds.", "lab_check": "Our energies of conducting compounds' boundaries have no lab check, as we found no usable measurement.", "our_tests": "These are of samples from all our crystals. Of 62 boundaries searched again, about three times as long and from other seeds, 4 fell by 3 to 5% in energy and no other by over 1%. In 30, grains 1.7 times as thick changed the energy by 1.3% on average (at most 6.5%), and the excess volume by 0.03 Å (10% of its mean). Relaxing 13 again, with no symmetry and the program's own tolerances and test for saddles, left 12 within 0.5%, while one grain of the other transformed. On six, VASP's r²SCAN was within 3% of our DFT code's in the work of separation, and in the energy within 4%, or 0.003 J/m² for a twin of 0.02.", "doubts": ["Its work of separation is an upper bound, as a larger repeat or a further search may find a weaker cut."], "geometry": {"relation": "The upper grain is the lower one turned by 180° about the boundary's normal.", "disorientation_deg": 48.2, "lower_grain's_directions": {"x": "[11-2]", "y": "[021]"}, "r²SCAN_lattice_constants_A": [4.232, 4.232, 4.232], "in_series": ["symmetric tilt about [11-2], at 78.5° (the tilt angle, which is 0° on (1-10))"]}, "boundary_energy_J_m2": {"r²SCAN": 2.602, "PBEsol": 2.783, "RPBE": 2.055}, "work_of_separation_J_m2": {"r²SCAN": 2.16, "PBEsol": 2.15, "RPBE": 1.57}, "agreement": "The methods agree on the sign of the boundary's energy, and span 28% of r²SCAN's value. The methods agree on the sign of the work of separation, and span 27% of r²SCAN's value.", "r²SCAN_plain_faces": {"about": "r²SCAN relaxed the perfect crystal's slab, 14 Å thick or more and in its smallest repeat, at the flat cut on this plane that the potential found weakest. Where the grains' planes differ, it's the mean of their two slabs. The work to those faces is the work of that cleaving less the boundary's energy.", "work_of_cleaving_the_perfect_crystal_J_m2": 4.9, "work_of_separation_to_those_faces_J_m2": 2.29}, "r²SCAN_form": {"about": "A bond joins unlike atoms within 2.64 Å, so any between like atoms go uncounted. An atom is disturbed if its nearest shells, of twelve or more atoms, lie, as a root mean square, over a tenth of the shortest bond from their places in either grain. A hole's radius is the distance from its middle to the nearest nucleus. Counts are for one boundary.", "excess_volume_A3_per_A2": 1.11, "repeat_in_coincidence_cells": 1, "repeat's_area_A2": 49.1, "the_boundary's_plane_is": "a glide plane", "disturbed_atoms_per_nm2": 57.1, "net_bonds_missing_per_nm2": 24.5, "bonds_cut_in_separation_per_nm2": 16.3, "shortest_distances_A": {"bicrystal": {"N–N": 2.81, "N–Ti": 1.85, "Ti–Ti": 2.77}, "bulk": {"N–N": 2.99, "N–Ti": 2.12, "Ti–Ti": 2.99}}, "roomiest_hole's_radius_A": {"bicrystal": 2.52, "bulk": 1.83}}, "r²SCAN_sites": {"about": "The 12 most disturbed of the boundary's unlike sites, and then the bulk's.", "columns": ["element", "height_over_the_boundary_A", "in_each_repeat", "bonds", "shortest_bond_A", "mean_bond_A", "voronoi_volume_A3", "bader_charge_e"], "rows": [["Ti", 0.93, 2, 4, 1.85, 1.95, 12.2, 1.72], ["N", 0.91, 2, 4, 1.85, 1.99, 13.0, -1.62], ["N", 1.05, 2, 5, 1.97, 2.11, 12.5, -1.73], ["Ti", 1.13, 2, 5, 1.97, 2.09, 11.8, 1.75], ["N", 1.47, 2, 5, 1.94, 2.1, 12.4, -1.8], ["Ti", 1.63, 2, 5, 1.99, 2.07, 11.3, 1.86], ["Ti", 2.06, 2, 5, 1.97, 2.07, 11.8, 1.77], ["Ti", 2.35, 2, 5, 2.02, 2.09, 12.1, 1.67], ["N", 1.88, 2, 5, 1.97, 2.09, 12.5, -1.73], ["N", 2.3, 2, 5, 2.03, 2.07, 12.3, -1.74], ["Ti", 2.61, 2, 6, 1.96, 2.1, 9.3, 1.92], ["N", 2.66, 2, 6, 2.04, 2.1, 9.3, -1.92], ["Ti", "bulk", null, 6, 2.12, 2.12, 9.5, 1.83], ["N", "bulk", null, 6, 2.12, 2.12, 9.5, -1.83]]}, "r²SCAN_other_forms": [{"repeat_in_coincidence_cells": 1, "boundary_energy_J_m2": 2.638, "excess_volume_A3_per_A2": 0.68}, {"repeat_in_coincidence_cells": 1, "boundary_energy_J_m2": 2.738, "excess_volume_A3_per_A2": 0.83}], "r²SCAN_structure": {"about": "The relaxed bicrystal, in Cartesian Å. One boundary lies at z = 13.08, and the other at about 0.", "cell": [[5.183, 0.0, 0.0], [0.0, 9.463, 0.0], [0.0, 0.0, 26.166]], "atoms": ["N 5.13 7.06 0.91", "Ti 4.96 2.32 0.93", "N 4.20 0.51 1.05", "Ti 4.20 5.24 1.13", "N 3.38 3.31 1.47", "Ti 3.47 8.10 1.63", "N 2.61 6.13 1.88", "Ti 2.61 1.39 2.06", "N 1.76 8.99 2.30", "Ti 1.80 4.26 2.35", "Ti 0.93 7.09 2.61", "N 0.85 2.36 2.66", "N 0.00 5.21 3.02", "Ti 0.10 0.42 3.03", "N 4.33 8.04 3.43", "Ti 4.35 3.33 3.48", "N 3.45 1.41 3.83", "Ti 3.48 6.15 3.84", "N 2.59 4.25 4.21", "Ti 2.59 8.97 4.28", "Ti 1.68 2.37 4.59", "N 1.74 7.10 4.61", "Ti 0.86 5.23 4.98", "N 0.87 0.47 5.01", "Ti 5.17 8.04 5.34", "N 0.00 3.32 5.41", "Ti 4.31 1.42 5.75", "N 4.32 6.15 5.79", "Ti 3.45 4.26 6.13", "N 3.47 8.99 6.18", "N 2.59 2.37 6.54", "Ti 2.59 7.10 6.54", "N 1.72 5.21 6.90", "Ti 1.73 0.48 6.95", "N 0.86 8.04 7.29", "Ti 0.88 3.31 7.33", "N 5.18 1.41 7.68", "Ti 0.01 6.15 7.74", "N 4.32 4.26 8.08", "Ti 4.32 8.97 8.10", "N 3.44 7.10 8.48", "Ti 3.50 2.36 8.49", "Ti 2.59 5.22 8.80", "N 2.60 0.48 8.87", "Ti 1.70 8.04 9.24", "N 1.73 3.32 9.25", "Ti 0.83 1.40 9.60", "N 0.85 6.15 9.65", "Ti 5.09 4.31 10.05", "N 5.18 8.99 10.06", "N 4.33 2.37 10.42", "Ti 4.25 7.10 10.48", "Ti 3.38 0.47 10.73", "N 3.42 5.21 10.78", "Ti 2.58 3.34 11.02", "N 2.57 8.07 11.20", "Ti 1.71 6.09 11.45", "N 1.80 1.43 11.61", "Ti 0.98 8.95 11.95", "N 0.98 4.22 12.03", "Ti 0.22 2.42 12.15", "N 0.06 7.14 12.17", "N 0.06 2.41 14.00", "Ti 0.22 7.15 14.01", "N 0.98 8.95 14.14", "Ti 0.98 4.22 14.21", "N 1.80 6.16 14.55", "Ti 1.71 1.36 14.71", "N 2.57 3.33 14.97", "Ti 2.58 8.07 15.14", "N 3.42 0.48 15.39", "Ti 3.38 5.20 15.43", "Ti 4.25 2.37 15.69", "N 4.33 7.10 15.74", "N 5.18 4.26 16.11", "Ti 5.09 9.04 16.12", "N 0.85 1.42 16.51", "Ti 0.83 6.14 16.57", "N 1.73 8.05 16.92", "Ti 1.70 3.31 16.93", "N 2.60 5.21 17.29", "Ti 2.59 0.49 17.36", "Ti 3.50 7.09 17.68", "N 3.44 2.37 17.69", "Ti 4.32 4.24 18.07", "N 4.32 8.99 18.09", "Ti 0.01 1.42 18.43", "N 5.18 6.14 18.49", "Ti 0.88 8.05 18.84", "N 0.86 3.31 18.87", "Ti 1.73 5.21 19.21", "N 1.72 0.48 19.26", "N 2.59 7.10 19.62", "Ti 2.59 2.37 19.62", "N 3.47 4.26 19.98", "Ti 3.45 8.99 20.03", "N 4.32 1.42 20.37", "Ti 4.31 6.15 20.41", "N 0.00 8.05 20.76", "Ti 5.17 3.31 20.82", "N 0.87 5.20 21.16", "Ti 0.86 0.49 21.18", "N 1.74 2.37 21.56", "Ti 1.68 7.10 21.57", "Ti 2.59 4.24 21.89", "N 2.59 8.98 21.96", "Ti 3.48 1.42 22.32", "N 3.45 6.14 22.33", "Ti 4.35 8.06 22.68", "N 4.33 3.31 22.74", "Ti 0.10 5.16 23.13", "N 0.00 0.48 23.14", "N 0.85 7.09 23.51", "Ti 0.93 2.36 23.56", "Ti 1.80 8.99 23.81", "N 1.76 4.26 23.86", "Ti 2.61 6.12 24.11", "N 2.61 1.40 24.28", "Ti 3.47 3.37 24.53", "N 3.38 8.04 24.69", "Ti 4.20 0.51 25.03", "N 4.20 5.24 25.11", "Ti 4.96 7.05 25.24", "N 5.13 2.33 25.25"]}, "notes_on_the_results": {"doubts": ["In r²SCAN the cleaved cell is spin-polarised."]}, "run_times": ["search for the boundary's low forms, on the learned potential NEP89 (in LAMMPS) and the learned potential PET-MAD, 2 runs: 594 to 702 s each on 16 vCPUs (AMD EPYC).", "r²SCAN relaxation of the bulk, in our DFT code (2 atoms): 16 s on 16 vCPUs (AMD EPYC).", "r²SCAN relaxation of one form of the boundary, with single points of it and of the perfect crystal, in our DFT code, 3 runs (124 atoms): 1,057 to 1,750 s each on 16 vCPUs (AMD EPYC 9755, Intel Xeon).", "r²SCAN relaxation of one form of the boundary, with single points of it and of the perfect crystal, in our DFT code (248 atoms): 1,700 s on 32 vCPUs (Intel Xeon).", "r²SCAN single points of the bicrystal and the perfect crystal, in our DFT code, 3 runs (124 atoms): 705 to 2,133 s each on 32 vCPUs (AMD EPYC 9755, Intel Xeon).", "search for the weakest cut, on the learned potential PET-MAD, 2 runs (124 to 248 atoms): 74 to 224 s each on 16 vCPUs (AMD EPYC, Intel Xeon).", "r²SCAN relaxation and single point of the cleaved cell, in our DFT code, 2 runs (124 atoms): 5,194 to 6,566 s each on 32 vCPUs (AMD EPYC 9755).", "search for the weakest cut, by annealing on broken bonds and then on the learned potential PET-MAD, 2 runs (124 to 248 atoms): 168 to 524 s each on 16 vCPUs (AMD EPYC, Intel Xeon).", "r²SCAN relaxation and single point of the cleaved cell, in our DFT code (124 atoms): 111 s on one H100.", "PBEsol relaxation of the bulk, in our DFT code (2 atoms): 14 s on 16 vCPUs (AMD EPYC).", "PBEsol single points of the bicrystal and the perfect crystal, in our DFT code (124 atoms): 772 s on 16 vCPUs (AMD EPYC 9755).", "PBEsol single point of the cleaved cell, in our DFT code (124 atoms): 54 s on one H100.", "RPBE relaxation of the bulk, in our DFT code (2 atoms): 17 s on 16 vCPUs (AMD EPYC).", "RPBE single points of the bicrystal and the perfect crystal, in our DFT code (124 atoms): 664 s on 16 vCPUs (Intel Xeon).", "RPBE single point of the cleaved cell, in our DFT code (124 atoms): 41 s on one H100.", "search for the perfect crystal's weakest flat cut, on the learned potential PET-MAD (74 atoms): 34 s on 8 vCPUs (AMD EPYC).", "r²SCAN relaxation and single point of the cleaved cell, in our DFT code (74 atoms): 3,007 s on 16 vCPUs (Intel Xeon)."]}